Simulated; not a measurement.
{"formula": "Zn2(PO4)F", "space_group": "C2/c", "property": "effective masses", "method": {"name": "r²SCAN without spin–orbit coupling or phonons, as the bare bands' conductivity masses, averaged over each edge's carriers at 300 K", "program": "The DFT code and BoltzTraP2 26.3.1", "known_error": "In our tests against HSE06 with spin–orbit coupling, r²SCAN's mean masses were 8% off for the electrons of 12 semiconductors and 13% off for the holes of nine, which were mostly too light."}, "notes": ["A carrier's mass is the harmonic mean over directions.", "The distance to the next band is the least at one k-point, among the states within 0.1 eV of the edge.", "Coordinates of k are in the reciprocal axes of the conventional cell.", "The remaining notes are on the crystal's structure and ground state.", "The gap in r²SCAN is typically 20 to 30% too narrow, by our tests."], "values": {"electron_mass_mₑ": 0.43, "electron_masses_by_direction_mₑ": {"at 6° from [10−1]": 0.41, "along b": 0.43, "at 12° from [101]": 0.44}, "electron_density_of_states_mass_mₑ": 0.42, "effective_density_of_conduction_states_at_300_K_per_cm3": 6.8e+18, "conduction_bottom_at": "Γ", "distance_to_the_next_conduction_band_eV": 2.21, "hole_mass_mₑ": 2.6, "hole_masses_by_direction_mₑ": {"along b": 1.6, "along c": 2.6, "normal to the bc plane": 6.3}, "hole_density_of_states_mass_mₑ": 3.9, "effective_density_of_valence_states_at_300_K_per_cm3": 1.9e+20, "valence_top_at": "zone-boundary point k = (0.5, 0.5, 0)", "distance_to_the_next_valence_band_eV": 0.12}, "structure": {"cell": {"a": 12.875, "b": 6.373, "c": 9.709, "beta": 118.26}, "sites": [["Zn", "8f", 0.0594, 0.2244, 0.0056], ["Zn", "8f", 0.1579, 0.394, 0.3592], ["P", "8f", 0.1742, 0.0986, 0.8066], ["O", "8f", 0.0792, 0.0437, 0.6401], ["O", "8f", 0.1321, 0.2898, 0.8649], ["O", "8f", 0.1925, 0.0834, 0.4201], ["O", "8f", 0.2094, 0.3489, 0.1946], ["F", "8f", 0.0174, 0.3892, 0.3956]], "relaxed_in": "r²SCAN", "starting_structure": "a guess, made by putting other elements into another crystal's structure, and relaxing or resizing it with learned potentials"}, "ground_state": {"method": "r²SCAN", "program": "dft", "energy_above_hull_meV_per_atom": 0, "magnetic_order": "none"}, "run_times": {"this_property": ["r²SCAN single point with band energies, 5 runs (32 atoms, 30 k-points): from 15 s (bands at 57 k-points) to 37 s (bands at 320 k-points) on 16 vCPUs (AMD EPYC), summing to 2.4 min.", "BoltzTraP2, band interpolation and Boltzmann transport (32 atoms, 5 bands, 513 irreducible k-points): 7 s on 4 vCPUs (AMD EPYC).", "Together these used 39 vCPU-minutes."]}}